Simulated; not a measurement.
{"interface": "coincidence interface of W(001) with TiN(001)", "series": ["Clean interfaces of W(001) with liners and caps", "Clean interfaces of conductors with TiN(001)"], "method": "Plane-wave PAW r²SCAN in our DFT code, at 0 K, with a smooth cutoff centred on 510 eV. The cell is a superlattice of 143 atoms and 80 Å², with no vacuum. The wire, W, has its own lattice, and its partner is strained to fit. The atoms and the period were relaxed with 3×3 k-points in the plane and 0.25 eV of Gaussian smearing. The works are from single points with 5×5 k-points and 0.2 eV, extrapolated to no smearing, each with a search for lower electronic states, magnetic ones included. The superlattice's k-points are staggered along z on purpose, for which our DFT code can warn of an asymmetric mesh. A parted cell has 13 Å of vacuum and a dipole correction, and was shaken and relaxed, with the atoms at the superlattice's second interface held. No reconstruction of a bare face was searched for. r²SCAN+rVV10, PBEsol and RPBE are single points on those structures, scaled to their own volumes of W.", "search": "The learned potentials PET-MAD-XS and PET-MAD proposed forms of a slab, in two independent searches. They made 52 relaxations and 96 short anneals, over translations of one crystal and over the number of W atoms at the interface. DFT's low forms then had 48 anneals of 20 ps on another learned potential. The orientation and the partner's termination were chosen, and not searched. The interface was kept sharp, so mixing and reaction weren't tried. r²SCAN relaxed 29 of the forms. The lowest (on the finer mesh, where several were close), or a more symmetric one within 0.03 eV of it, was closed into the superlattice, whose second interface is as cut. That was relaxed again when shaken, and with the potential's likeliest vacancies and extra W atoms. Nothing there was over 0.05 eV lower.", "known_errors": "On the same structures of nine interfaces with small repeats and no magnetic metal, two of them with compound wires, VASP's r²SCAN (with rVV10 for one), on other k-points, gave works of separation within 0.05 J/m², and within 1.4%, of our DFT code's. In 12 interfaces with elemental wires that were drawn at random, and in five on SiO2, further anneals of twice the length, from another seed, found no form over 0.05 eV lower. No conductor's thickness was tested. A real liner is often amorphous, off its formula, oxidised or mixed with the wire, and a small cell has no widely spaced misfit dislocations.", "lab_check": "This sort missed its lab check, of works of adhesion. Differences between pairs were off by 1.35 J/m², or 143% of their measured size. Ours was the weakest of the one to three interfaces that we calculated for a pair. Those are at 0 K, and their bare faces can be far more reactive than real ones, while most measurements were made hot.", "doubts": ["Some of these results are doubtful; see the notes after them."], "works": {"about": "The work of adhesion parts the two materials, and leaves a perfect face of W, for which any atoms come from or go to its bulk. Where the interface had moved the partner's atoms far, its face was also relaxed as cut, and the lower one counts. The work of separation leaves each face with the atoms that it had at the interface, in the nearest minimum, which needn't be their lowest. The last work parts the wire itself, and leaves its 7 nearest atoms in the cell on the partner, in the nearest minimum.", "work_of_adhesion_J_m2": {"r²SCAN": 2.47, "r²SCAN+rVV10": 3.07, "PBEsol": 2.65, "RPBE": 1.86}, "work_of_separation_J_m2": {"r²SCAN": 2.54, "r²SCAN+rVV10": 3.15, "PBEsol": 2.71, "RPBE": 1.91}, "work_of_parting_within_the_wire_J_m2": {"r²SCAN": 5.62, "r²SCAN+rVV10": 6.31, "PBEsol": 5.76, "RPBE": 4.85}, "weaker_cut_by_the_works_of_separation_and_of_parting": {"between the materials": ["r²SCAN", "r²SCAN+rVV10", "PBEsol", "RPBE"]}}, "r²SCAN": {"surface_cells_of_wire_and_partner": [8, 9], "angle_between_their_shortest_lattice_vectors_deg": 45.0, "wire_strain_percent": 0, "partner_principal_strains_percent": [-0.2, -0.2], "wire_thickness_A": 14.6, "partner_thickness_A": 8.7, "wire_atoms_in_a_full_layer": 8, "wire_atoms_added_at_the_interface": -1, "wires_outer_layers": [{"atoms": 7, "spacing_from_the_partners_first_layer_A": 2.14}], "pairs_across_the_interface": {"W-N": {"shortest_A": 2.17, "within_2.8_A": {"pairs_per_nm2": 8.7, "mean_A": 2.23}}, "W-Ti": {"shortest_A": 2.57, "within_3.86_A": {"pairs_per_nm2": 39.8, "mean_A": 3.21}}}, "layers": {"the wire's first layer": {"W": {"atoms": 7, "bader_charge_e": 0.03, "range_of_heights_A": 0.04}}, "the partner's first layer": {"N": {"atoms": 9, "bader_charge_e": -1.78, "range_of_heights_A": 0.31}, "Ti": {"atoms": 9, "bader_charge_e": 1.69, "range_of_heights_A": 0.24}}, "the wire's middle": {"W": {"atoms": 16, "bader_charge_e": 0.0}}, "the partner's middle": {"N": {"atoms": 18, "bader_charge_e": -1.81}, "Ti": {"atoms": 18, "bader_charge_e": 1.82}}}, "work_functions_of_the_bare_faces_eV": {"wire": 4.34, "partner, as strained": 2.73}, "sum_of_the_sizes_of_the_atoms_moments_muB": {"joined": 0.0, "parted between the materials": 0.0, "parted within the wire": 1.7}, "with_more_or_fewer_of_the_wires_atoms": {"about": "These are on the relaxations' mesh, with atoms taken from or given to bulk W. The search's slabs have only about 8 Å of the wire, with a free face, and could slide and rebuild. The defects began in the wire's first two layers, and were relaxed with the period and the second interface held, so the two can differ.", "lowest_formation_energy_found_in_the_superlattice_eV": {"extra atom": 0.88}, "lowest_slab_found_by_atoms_added_eV": {"-3": 1.08, "-2": 0.15, "-1": 0.0, "0": 0.64, "+1": 1.41, "+2": 0.59, "+3": 1.71}}}, "structure": {"about": "The superlattice's repeat, relaxed in r²SCAN, in Å. The interface is at z = 11.63, with the wire below it, and x is the wire's [010].", "cell": [[6.338, -6.338, 0.0], [6.338, 6.338, 0.0], [-0.325, -0.159, 23.253]], "atoms": ["W 6.105 -2.203 1.122", "W 2.957 -2.202 1.122", "W 6.120 -5.363 1.131", "W 9.280 0.976 1.133", "W 6.126 0.952 1.138", "W 2.937 0.949 1.141", "W 9.270 -2.198 1.155", "W 6.129 4.140 1.157", "W 4.531 -3.784 2.683", "W 4.531 -0.624 2.688", "W 7.694 -3.790 2.704", "W 7.698 -0.617 2.704", "W 7.707 2.550 2.708", "W 1.365 -0.619 2.708", "W 10.869 -0.610 2.724", "W 4.531 2.547 2.739", "W 2.947 -2.204 4.285", "W 6.115 -5.372 4.289", "W 6.118 -2.203 4.291", "W 6.117 0.966 4.291", "W 9.287 -2.203 4.295", "W 9.284 0.968 4.297", "W 6.117 4.135 4.297", "W 2.945 0.964 4.300", "W 4.534 -3.791 5.855", "W 4.534 -0.616 5.856", "W 7.706 -3.791 5.871", "W 7.706 -0.616 5.871", "W 1.359 -0.619 5.886", "W 7.697 2.550 5.886", "W 10.866 -0.620 5.899", "W 4.528 2.550 5.903", "W 2.951 -2.203 7.437", "W 6.108 4.134 7.443", "W 6.120 0.967 7.445", "W 6.121 -5.374 7.445", "W 6.131 -2.204 7.448", "W 9.286 -2.204 7.448", "W 9.280 0.969 7.469", "W 2.943 0.963 7.470", "W 4.557 -0.640 8.997", "W 4.558 -3.768 8.998", "W 7.687 -0.628 9.068", "W 7.687 -3.779 9.068", "W 7.688 2.574 9.080", "W 1.349 -0.642 9.080", "W 10.857 -0.607 9.094", "W 4.520 2.538 9.096", "W 6.116 4.135 10.535", "W 9.169 -2.204 10.546", "W 3.271 -2.203 10.549", "W 6.055 -5.174 10.559", "W 6.054 0.765 10.559", "W 2.898 0.824 10.575", "W 9.237 1.106 10.576", "N 4.153 -2.205 12.527", "N 6.293 -4.367 12.561", "N 6.293 -0.043 12.565", "Ti 6.310 -2.205 12.576", "N 8.482 -2.206 12.605", "N 8.487 1.951 12.676", "N 2.150 -0.022 12.679", "Ti 4.239 -4.276 12.680", "Ti 4.237 -0.132 12.685", "Ti 2.031 2.085 12.693", "N 6.321 4.132 12.695", "Ti 8.369 -0.160 12.697", "Ti 6.373 2.087 12.797", "Ti 2.028 -2.207 12.800", "Ti 0.034 -0.162 12.800", "Ti 4.272 4.131 12.815", "N 10.574 -0.126 12.830", "N 4.237 2.052 12.837", "N 6.325 -2.205 14.688", "Ti 4.206 -2.205 14.721", "Ti 6.326 -4.320 14.737", "Ti 6.323 -0.090 14.749", "N 4.224 -4.306 14.785", "Ti 8.481 1.985 14.786", "N 4.224 -0.106 14.790", "Ti 10.526 -0.053 14.792", "Ti 2.143 -0.056 14.795", "Ti 4.188 1.984 14.798", "Ti 8.447 -2.207 14.802", "N 2.109 -2.205 14.822", "N 8.433 -0.100 14.823", "N 2.094 2.029 14.828", "N -0.007 -0.082 14.851", "N 6.331 2.013 14.854", "Ti 6.322 4.131 14.865", "N 4.214 4.133 14.880", "Ti 6.313 -2.218 16.871", "N 4.223 -2.204 16.876", "N 6.333 -0.095 16.897", "Ti 2.124 -2.218 16.904", "N 6.344 -4.311 16.909", "N 2.107 -0.086 16.917", "N 8.442 -2.205 16.917", "N 8.435 2.018 16.925", "Ti 4.225 -0.045 16.950", "N 6.328 4.134 16.953", "Ti -0.035 -0.056 16.961", "Ti 4.229 -4.350 16.962", "Ti 8.468 -0.069 16.966", "N 10.558 -0.110 16.972", "Ti 6.296 2.007 16.976", "N 4.219 2.039 16.983", "Ti 2.135 2.023 16.988", "Ti 4.214 4.122 17.013", "N 4.220 -4.276 18.870", "N 4.219 -0.137 18.910", "Ti 4.222 -2.197 18.964", "Ti 8.364 -2.132 18.970", "Ti 6.406 4.198 18.996", "Ti 6.374 -0.148 19.003", "Ti 2.066 -0.145 19.004", "Ti 8.379 2.060 19.037", "Ti 6.406 -4.271 19.050", "N 6.301 -2.206 19.072", "N 2.137 -2.208 19.093", "N -0.032 -0.021 19.100", "N 8.471 -0.024 19.102", "N 6.298 1.950 19.119", "Ti 10.558 -0.163 19.131", "N 2.145 1.959 19.132", "Ti 4.221 2.051 19.137", "N 4.218 4.103 19.359", "W 5.842 -2.353 21.228", "W 5.819 -5.665 21.230", "W 2.573 -2.352 21.232", "W 8.934 0.670 21.234", "W 5.764 1.000 21.261", "W 2.658 0.991 21.275", "W 9.187 -2.431 21.353", "W 5.553 3.927 21.368", "W 4.206 -3.953 22.721", "W 4.208 -0.774 22.725", "W 7.364 -0.787 22.750", "W 1.049 -0.786 22.754", "W 7.358 -3.942 22.766", "W 7.392 2.397 22.768", "W 10.541 -0.747 22.841", "W 4.207 2.367 22.903"]}, "notes_on_the_results": {"doubts": ["The searches didn't all end on one form, so a lower one may have been missed.", "For the cell that is parted in the wire our DFT code warned of changed_order (in r²SCAN+rVV10)."]}, "run_times": ["search for the interface's forms with the learned potentials PET-MAD-XS and PET-MAD, 2 runs (112 atoms): 520 to 722 s each on 16 vCPUs (AMD EPYC).", "r²SCAN relaxation of a bulk crystal, in our DFT code, 2 runs (2 to 8 atoms): 8 to 11 s each on 8 vCPUs (AMD EPYC).", "r²SCAN relaxation, in our DFT code, 7 runs (109 to 115 atoms): 117 to 206 s each on 16 vCPUs (AMD EPYC).", "anneals by molecular dynamics, and relaxations with a learned potential, and not DFT, 12 runs (109 to 115 atoms): 313 to 511 s each on one shared H100.", "r²SCAN relaxation, in our DFT code, 29 runs (109 to 144 atoms): 13 to 45 s each on one H200.", "r²SCAN relaxation, in our DFT code, 4 runs (109 to 142 atoms): 18 to 23 s each on one H100.", "r²SCAN single point, in our DFT code, 9 runs (110 to 144 atoms): 11 to 260 s each on one H200.", "search for the second interface's translation with the learned potential PET-MAD (143 atoms): 135 s on 8 vCPUs (AMD EPYC).", "search for vacancies and extra atoms with the learned potential PET-MAD (143 atoms): 101 s on 16 vCPUs (AMD EPYC).", "r²SCAN+rVV10 relaxation of a bulk crystal, in our DFT code (2 atoms): 7 s on 8 vCPUs (AMD EPYC).", "r²SCAN+rVV10 single point, in our DFT code, 4 runs (143 to 144 atoms): 60 to 243 s each on one H200.", "PBEsol relaxation of a bulk crystal, in our DFT code (2 atoms): 7 s on 8 vCPUs (AMD EPYC).", "PBEsol single point, in our DFT code, 2 runs (143 to 144 atoms): 30 to 45 s each on one H200.", "RPBE relaxation of a bulk crystal, in our DFT code (2 atoms): 8 s on 8 vCPUs (AMD EPYC).", "RPBE single point, in our DFT code, 3 runs (143 to 144 atoms): 38 to 63 s each on one H200.", "PBEsol single point, in our DFT code, 2 runs (143 atoms): 42 to 51 s each on one H100.", "RPBE single point, in our DFT code (143 atoms): 46 s on one H100."]}